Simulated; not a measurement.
{"series": "Adsorption of aniline on GaN(0001)", "what_changes": "how the surface is ended", "about": "These values are gathered from the members' own records, and the series may have further members that aren't given here. A pair of members is compared in the methods that have both. The methods disagree on it if two put it in opposite orders, each by more than any stated margin, and it's otherwise too close to tell if one is within that margin. Signs are counted likewise. A percentage is null where the mean size is within the margin. Agreement between methods doesn't show that they're right.", "quantities": [{"quantity": "adsorption energy, in eV", "methods_and_checks": ["Plane-wave PAW DFT, with one adsorbate in a periodic slab's cell. A learned potential proposed the poses, r²SCAN+rVV10 relaxed the best, and the other functionals took its lowest structure, which they relaxed again on metals and left as it was elsewhere, so another form may be lower in them. Each value is for the lowest structure found in which the adsorbate stays whole, counted from the clean slab and the free adsorbate, and is negative for binding. A member that reacted in every start, or in effect in its lowest structure, is missing. Reactions weren't searched for and no barrier was calculated, so a member with no remark on a lower product may be only metastable too. Members can also differ in their cell, as each one's coverage shows, and unlike surfaces in their slab's thickness and in how fully they're ended."], "members": [{"member": "GaN(0001), with three Cl for every four top Ga atoms", "note": "1.0 per nm²; N bonded to the surface's Ga at 2.05 Å, hydrogen-bonded, with 2 Ga–Cl bonds of the slab opened; its class is unchecked against measurements", "r²SCAN+rVV10": -0.69, "rev-vdW-DF2": -0.44, "RPBE-D3": -0.55, "HSE06-D3": -0.82, "ωB97M-V": -0.85}, {"member": "GaN(0001), with three F for every four top Ga atoms", "note": "1.0 per nm²; N bonded to the surface's Ga at 2.02 Å, hydrogen-bonded, with 8 Ga–F bonds of the slab opened; its class is unchecked against measurements", "r²SCAN+rVV10": -3.25, "rev-vdW-DF2": -2.78, "RPBE-D3": -2.85, "HSE06-D3": -3.42, "ωB97M-V": -3.2}, {"member": "GaN(0001), with H on three in four of the top Ga atoms", "note": "1.0 per nm²; N bonded to the surface's Ga at 2.09 Å; its class is unchecked against measurements", "r²SCAN+rVV10": -1.91, "rev-vdW-DF2": -1.65, "RPBE-D3": -1.66, "HSE06-D3": -2.05, "ωB97M-V": -2.06}, {"member": "GaN(0001), with NH₂ on three in four of the top Ga atoms and NH₃ on the rest", "note": "1.0 per nm²; no bond to the surface; its class is unchecked against measurements", "r²SCAN+rVV10": -0.67, "rev-vdW-DF2": -0.56, "RPBE-D3": -0.63, "HSE06-D3": -0.66, "ωB97M-V": -0.71}, {"member": "GaN(0001), with OH on three in four of the top Ga atoms and H₂O on the rest", "note": "1.0 per nm²; hydrogen-bonded; counted from a metastable form of the clean slab; the search also met a lower product of a reaction, at -0.92 eV in r²SCAN+rVV10; its class is unchecked against measurements", "r²SCAN+rVV10": -0.74, "rev-vdW-DF2": -0.67, "RPBE-D3": -0.65, "HSE06-D3": -0.77, "ωB97M-V": -0.72}], "agreement": {"margin": 0.05, "all methods": {"on_each_member's_sign": {"agree": 5, "disagree": 0}, "on_each_pair's_order": {"agree": 7, "disagree": 2, "too_close_to_tell": 1}}, "rev-vdW-DF2 against r²SCAN+rVV10": {"on_each_member's_sign": {"agree": 5, "disagree": 0}, "on_each_pair's_order": {"agree": 8, "disagree": 0, "too_close_to_tell": 2}, "mean_difference": 0.232, "mean_absolute_difference_as_percent_of_the_mean_size": 16.0, "mean_absolute_difference_in_changes_between_members_as_percent_of_their_mean_size": 14.9}, "RPBE-D3 against r²SCAN+rVV10": {"on_each_member's_sign": {"agree": 5, "disagree": 0}, "on_each_pair's_order": {"agree": 7, "disagree": 0, "too_close_to_tell": 3}, "mean_difference": 0.184, "mean_absolute_difference_as_percent_of_the_mean_size": 12.7, "mean_absolute_difference_in_changes_between_members_as_percent_of_their_mean_size": 13.8}, "HSE06-D3 against r²SCAN+rVV10": {"on_each_member's_sign": {"agree": 5, "disagree": 0}, "on_each_pair's_order": {"agree": 8, "disagree": 0, "too_close_to_tell": 2}, "mean_difference": -0.092, "mean_absolute_difference_as_percent_of_the_mean_size": 6.6, "mean_absolute_difference_in_changes_between_members_as_percent_of_their_mean_size": 7.4}, "ωB97M-V against r²SCAN+rVV10": {"on_each_member's_sign": {"agree": 5, "disagree": 0}, "on_each_pair's_order": {"agree": 7, "disagree": 0, "too_close_to_tell": 3}, "mean_difference": -0.056, "mean_absolute_difference_as_percent_of_the_mean_size": 5.8, "mean_absolute_difference_in_changes_between_members_as_percent_of_their_mean_size": 9.2}}}]}